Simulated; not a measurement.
{"formula": "La8Sn5S", "space_group": "I-4", "property": "orbital make-up of the electronic states", "method": {"name": "r²SCAN, with Löwdin's projections of the states", "program": "our DFT code", "known_error": "In our tests on 61 crystals, our DFT code and VASP agreed within 0.05 eV on a centre and 1 point on a share nine times in ten, but another choice of orbitals often changes a share by 10 to 60% of itself, and typically moves a centre by 0.1 eV, or by 0.3 for an early metal's d and 0.7 for a metal's p."}, "notes": ["Our DFT code projects the states on free atoms' orbitals, made orthogonal by Löwdin's method, and our own script averages over energy, so counts and shares are approximate.", "A shell's centre is the mean energy of the middle 80% of its filled states, over all its element's atoms, and its marks are the means around their 10% and 90% points. Its count includes its share of the bonds, so a formally empty shell has one too.", "Energies are from the Fermi level, and states are counted down to −12 eV, or −17 for La 5d, Sn 5s, Sn 5p and S 3p. A shell may have gaps between its marks, so its centre is a mean and needn't be a level. Weight in a distant band can pull a mark far out, and the centre too.", "Densities of states are of both spins, and are converged to about 5%, except beside narrow peaks and in dips. Those at the Fermi level are averaged over about 0.1 eV, so beside a steep edge they take in its tail.", "The rest of the states lies in shells that aren't named, such as most elements' outer s, or in no orbital, as between the atoms. Most metals' empty p shells aren't projected on, so their neighbours' counts and shares take in part of that weight.", "The d shell of La is wide enough to take in part of the neighbours' states, so its weight in the filled states and at the Fermi level can be too high.", "The f shell of La is empty in the free atom, so its count is mixed in from other states, and its weight in the filled states and at the Fermi level depends much on the projection.", "These states are calculated without spin–orbit coupling, which would split Sn 5p."], "caution": "The crystal's structure or ground state is in some doubt; see the notes after the results.", "structure": {"cell": {"a": 9.649, "c": 9.823}, "sites": [["La", "8g", 0.073, 0.3191, 0.94], ["La", "8g", 0.0689, 0.1952, 0.3003], ["Sn", "2a", 0, 0, 0], ["Sn", "8g", 0.1226, 0.2475, 0.623], ["S", "2c", 0, 0.5, 0.25]], "relaxed_in": "r²SCAN", "starting_structure": "a guess, made by putting other elements into a known structure and scaling its cell"}, "values": {"filled_shells": {"La 5d": {"electrons_per_atom": 2.0, "centre_eV": -1.9, "lower_mark_eV": null, "upper_mark_eV": -0.4}, "La 4f": {"electrons_per_atom": 0.1, "centre_eV": -1.32, "lower_mark_eV": -4.1, "upper_mark_eV": -0.3}, "Sn 5s": {"electrons_per_atom": 1.3, "centre_eV": -6.96, "lower_mark_eV": -7.3, "upper_mark_eV": -6.3}, "Sn 5p": {"electrons_per_atom": 3.0, "centre_eV": -1.6, "lower_mark_eV": -2.6, "upper_mark_eV": -0.8}, "S 3p": {"electrons_per_atom": 4.6, "centre_eV": -4.31, "lower_mark_eV": -4.4, "upper_mark_eV": -3.6}}, "states_at_the_fermi_level_per_eV_per_atom": 0.65, "mean_states_per_eV_per_atom_in_ranges_from_the_fermi_level": {"−1.5 to 0 eV": 0.75, "−0.3 to 0 eV": 0.47, "0 to 0.3 eV": 1.03, "0 to 1.5 eV": 1.27}, "shares_at_the_fermi_level_percent": {"La 5d": 80, "Sn 5p": 7, "La 4f": 7, "the rest": 5}, "states_at_the_fermi_level_per_eV_per_atom_of_its_element": {"La 5d": 0.92, "La 4f": 0.075, "Sn 5s": 0.007, "Sn 5p": 0.13, "S 3p": 0.041}}, "ground_state": {"method": "r²SCAN", "program": "our DFT code", "energy_above_hull_meV_per_atom": 81, "magnetic_order": "ferromagnetic", "kind_of_order_is_decided_in_this_method": false}, "notes_on_the_results": {"notes": ["Part of La 5d lies far down, among the s bands, which pull its lower mark down to −6.0 eV, so that isn't given as a value.", "Within 1.5 eV of the Fermi level the density of states, per eV and atom and averaged over about 0.1 eV, is highest (3.48) at the upper end of that range. Within 1.5 eV of the Fermi level it is lowest (0.11) at −0.40 eV.", "The remaining notes are on the crystal's structure and ground state.", "The magnetic order is undecided, since the lowest states are too close to rank with confidence. DFT often gives a metal weak moments that the real one lacks, so this one's may not be real."]}, "run_times": {"this_property": ["Our DFT code, r²SCAN single point with density of states, 2 runs (14 atoms, 10×10×10 k-mesh for the density of states, spin-polarised): 4.2 min (5×5×5 k-mesh) and 7.3 min (8×8×8 k-mesh) on 16 vCPUs (AMD EPYC)."]}}